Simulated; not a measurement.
{"property": "energy of slip along a plane", "host": "AlN", "host_structure": "wurtzite", "slip": "slip by [0 0 0 1] on (1 0 -1 0)", "series": ["The slip by [0 0 0 1] on (1 0 -1 0) in wurtzite crystals", "Slip in wurtzite AlN"], "definition": "It's the generalised stacking-fault energy: the excess over the perfect crystal, for each unit of area, as the crystal above a plane slips on that below. Its highest value is the unstable fault energy, and isn't a dislocation's Peierls barrier. On the straight path the atoms and the cell relax only along the normal. Its second half mirrors its first. No atom relaxes along the vector, and the plane keeps its smallest cell, so a lower route may exist. Where the plane has unlike gaps between its layers of atoms, the curve is for one of them, which the structure shows.", "method": "r²SCAN, with plane waves and PAW, in a leaning periodic cell of 32 atoms with no vacuum, and one slip plane in its 22 Å. The learned potential PET-MAD mapped 187 shifts, up to 1.7 Å to either side of the straight path. It found no route over 4% lower, and r²SCAN's top fell by under 2% when it was shaken and freed sideways. The plane waves faded out smoothly about a cutoff of 510 eV, with Gaussian smearing of 0.05 eV, and energies are taken to zero width. It was relaxed on 9×6×1 k-points, and its energy is on 15×9×1. The DFT code's search for lower electronic states ran on each final structure, and included magnetic ones. HSE06, PBEsol and LDA repeated the highest points as single points on r²SCAN's structures, at 480, 480 and 480 eV. The structures were scaled by 1.002 for PBEsol and 0.994 for LDA, which brings the pure host to that functional's own volume. HSE06 took the coarser mesh, and its energies add r²SCAN's change from that to the finer one. There is no spin–orbit coupling, and no vibration or temperature. Neighbours are listed out to 2.30 Å, or to 1.22 times the nearest one's distance if that is more.", "known_errors": "The energy of slip hasn't been checked against measurements. Cells half as long again moved six curves' tops by 0.3% on average. A search on a wider grid, with about four times the points, found no lower unbroken path for any of 20 curves drawn at random.", "doubts": ["Some of these results are doubtful; see the notes after them."], "geometry_r2SCAN": {"vector_in_the_printed_cells_ang": [0.0, -4.979, 0.0], "its_length_ang": 4.979, "gap_between_the_atomic_planes_ang": 1.794}, "straight_path": {"highest_energy_mJ_per_m2": {"r2SCAN": 5402, "HSE06": 5327, "PBEsol": 5184, "LDA": 5496}, "agreement": "The methods agree on the sign. They span 312, or 6% of their mean size.", "its_share_of_the_vector": 0.44, "steepest_slope_r2SCAN_GPa": 48.52, "curve_r2SCAN": {"share_of_the_vector": [0.062, 0.125, 0.188, 0.25, 0.312, 0.375, 0.438, 0.5], "energy_mJ_per_m2": [398, 1532, 3016, 4348, 5196, 5386, 5402, 5400], "restoring_stress_GPa": [25.43, 45.32, 47.07, 36.91, 16.62, 0.65, 0.3, 0.0], "expansion_along_the_normal_ang": [0.0, 0.02, 0.14, 0.36, 0.82, 2.86, 2.98, 3.08], "gap_on_the_mesh_eV": [4.95, 4.1, 2.78, 1.54, 0.91, 2.02, 2.06, 2.05], "shortest_distance_across_the_plane_ang": ["Al–N 1.85", "Al–N 1.88", "Al–N 2.00", "Al–N 2.27", "Al–N 2.92", "N–N 4.80", "N–N 4.87", "N–N 4.97"]}, "at_the_highest_point_r2SCAN": {"on_the_coarser_mesh_mJ_per_m2": 5402, "nearest_inequivalent_atoms": [{"element": "Al", "height_ang": -2.67, "neighbours_ang": "2 N at 1.806, 1 N at 1.906", "bader_charge_e": 2.41}, {"element": "N", "height_ang": -2.51, "neighbours_ang": "2 Al at 1.832, 1 Al at 1.906", "bader_charge_e": -2.38}, {"element": "N", "height_ang": 2.35, "neighbours_ang": "2 Al at 1.831, 1 Al at 1.907", "bader_charge_e": -2.38}, {"element": "Al", "height_ang": 2.51, "neighbours_ang": "2 N at 1.806, 1 N at 1.907", "bader_charge_e": 2.41}, {"element": "Al", "height_ang": 3.12, "neighbours_ang": "2 N at 1.831, 1 N at 1.903, 1 N at 1.974", "bader_charge_e": 2.5}, {"element": "N", "height_ang": 3.22, "neighbours_ang": "2 Al at 1.806, 1 Al at 1.903, 1 Al at 1.920", "bader_charge_e": -2.53}], "cell_ang": [[3.107, 0.0, 0.0], [0.0, 4.979, 0.0], [0.0, -2.178, 24.51]], "atoms_ang": ["Al 0.000 0.011 -0.407", "N 0.000 3.090 -0.407", "Al 1.554 2.501 0.488", "N 1.554 0.601 0.488", "Al 1.554 0.011 2.286", "N 1.554 3.090 2.283", "Al 0.000 2.501 3.172", "N 0.000 0.601 3.179", "Al 0.000 0.011 4.989", "N 0.000 3.090 4.971", "Al 1.554 2.501 5.828", "N 1.554 0.601 5.866", "Al 1.554 0.011 7.749", "N 1.554 3.090 7.656", "Al 0.000 2.501 8.364", "N 0.000 0.601 8.520", "Al 0.000 2.812 13.539", "N 0.000 0.912 13.379", "Al 1.554 0.323 14.149", "N 1.554 3.402 14.246", "Al 1.554 2.812 16.073", "N 1.554 0.912 16.033", "Al 0.000 0.323 16.911", "N 0.000 3.402 16.930", "Al 0.000 2.812 18.729", "N 0.000 0.912 18.720", "Al 1.554 0.323 19.614", "N 1.554 -1.577 19.617", "Al 1.554 2.812 21.413", "N 1.554 0.912 21.411", "Al 0.000 0.323 22.308", "N 0.000 -1.577 22.307"]}}, "perfect_crystal_r2SCAN": {"space_group": "P6_3mc (186)", "unstrained_cell_to_which_the_indices_refer": {"a_ang": 3.107, "b_ang": 3.107, "c_ang": 4.979, "alpha": 90.0, "beta": 90.0, "gamma": 120.0}, "bulk_modulus_at_fixed_shape_and_sites_GPa": 211, "unstrained_gap_eV": 4.91, "atoms": [{"element": "Al", "neighbours_ang": "3 N at 1.888, 1 N at 1.900", "bader_charge_e": 2.5}, {"element": "N", "neighbours_ang": "3 Al at 1.888, 1 Al at 1.900", "bader_charge_e": -2.5}]}, "notes_on_the_results": {"doubts": ["A relaxation ended before it had converged.", "On the straight path the crystal came apart at 0.38, 0.44 and 0.50 of the vector, so the energy there is that of two constrained faces, and no barrier to slip."]}, "run_times": ["r²SCAN relaxation of the perfect crystal, in the DFT code (4 atoms): 10 s on 8 vCPUs (AMD EPYC).", "a search of paths of slip on the learned potential PET-MAD (20 atoms): 56 s on 16 vCPUs (AMD EPYC).", "r²SCAN single points of the perfect crystal, in the DFT code (32 atoms): 134 s on 8 vCPUs (Intel Xeon).", "r²SCAN relaxations and single points along a slip, in the DFT code, 9 runs (32 atoms): 140 to 783 s each on 16 vCPUs (Intel Xeon).", "HSE06 single points on r²SCAN's structures, in the DFT code (32 atoms): 248 s on 16 vCPUs (Intel Xeon).", "PBEsol search for the perfect crystal's volume, in the DFT code (4 atoms): 4 s on 8 vCPUs (AMD EPYC).", "PBEsol single points on r²SCAN's structures, in the DFT code (32 atoms): 34 s on 16 vCPUs (AMD EPYC).", "LDA search for the perfect crystal's volume, in the DFT code (4 atoms): 4 s on 8 vCPUs (AMD EPYC).", "LDA single points on r²SCAN's structures, in the DFT code (32 atoms): 52 s on 16 vCPUs (Intel Xeon 6975P-C)."]}